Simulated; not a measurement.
{"material": "Cmcm HfSi₂(010) on P4/nmm SnO(001)", "family": "metals on semiconductors and insulators", "design": {"substrate": "SnO", "film": "HfSi2", "fit": 1}, "method": "One abrupt interface between two stoichiometric slabs in vacuum, at 0 K, with the film strained to the substrate. Indices are on the axes of each space group's standard setting. Each crystal was relaxed beforehand in r²SCAN+rVV10 in VASP. The learned potential PET-MAD ranked its faces and endings, and with D3 chose the arrangement, and but for magnetic metals and some other magnets set the film's thinning and inner displacements and each slab's far face, which DFT holds as they are. r²SCAN+rVV10 in our DFT code (PAW, 480 eV, dipole correction) relaxed up to 6 Å on each side of the interface, and the same atoms of each slab alone, for up to three pairs of endings. The values are those of the pair with the highest work of separation less the cost of its two cuts, which is the potential's less what the bare slabs gain in DFT. Band edges are those of the unstrained bulk crystals in HSE06, plus any spin–orbit shift from r²SCAN in VASP, lined up by the atoms' potentials in each slab's middle, and followed to the interface along any field there.", "check_against_measurements": {"summary": "The barriers were compared with published measurements on 249 pairs, whatever face was measured and with a pair's two barriers related by its measured gap, and were 0.45 eV off for electrons and 0.53 for holes (root mean square), with the largest misses on wide gaps. Their differences between two substrates under one metal beat predicting none, though for electrons only narrowly without the gaps of over 5 eV, but those between two metals on one substrate didn't: they were 0.44 eV off against 0.38, though 70% of those measured at 0.2 eV or more had the right sign. The works were compared with those of 62 pairs, mostly from liquid drops on ceramics or glass and then raised by 28% (the median by which the solid metals' calculated surface energies exceed their liquids' measured surface tensions), and were 0.76 J/m² too high on average, most of all on nitrides, SiC and diamond, and their differences were worse than predicting none (1.04 against 0.54 J/m²). The dipole is unchecked. Where two metals' barriers were calculated to differ by 0.65 eV or more, the measured difference was typically a third of that, so a ranking of metals is the calculation's, and may not hold in real contacts. The 25 electron barriers that were calculated at 0.6 eV or less, with 1.5 eV or more for holes, were 0.5 eV too low on average. About a fifth of the library was added after this comparison: most of its magnets, ordered alloys and semimetals, every crystal of over 24 atoms, and those with Pr, Nd or a noble gas. Eleven electron barriers with those metals, seven of them Cr's, were then 0.77 eV off, or 0.43 without Cr on BN, which was 2.2 eV too low. Three more were stopped unfinished.", "properties": {"electron barrier": {"bar": "missed, with an error in a change of substrate of 0.63 eV, against a bar of 0.40 and 1.31 for predicting no change", "least_change_taken_as_resolved": "0.65 eV"}, "hole barrier": {"bar": "missed, with an error in a change of substrate of 0.80 eV, against a bar of 0.40 and 1.71 for predicting no change", "least_change_taken_as_resolved": "0.8 eV"}}, "failed": {"a barrier's change between two metals on one substrate": "an error of 0.44 eV, against a bar of 0.40 and 0.38 for predicting no change", "work of separation": "an error in a change of 1.04 J/m², against a bar of 0.45 and 0.54 for predicting no change"}}, "known_limit": "Against measurements of liquid metals on crystals with a gap, this method's works of separation did worse than predicting no change. They are those of ideal, clean faces, and can be many times the measured ones, above all on diamond, SiC and nitrides.", "warnings": ["Nothing tests how far the two crystals would react in time, or whether this interface could be grown. Other faces, endings or oxygen contents can give very different values."], "caution": "Some of these results are doubtful; see the notes after them.", "substrate": {"formula": "SnO", "space_group": "P4/nmm", "lattice_lengths_A": [3.797, 3.797, 4.771], "face": "(001)", "cells_in_the_ending": 1, "outer_planes_before_relaxing": "Sn, O₂ at 1.2 Å, Sn at 2.3 Å", "on_the_relaxed_bare_face": "each element's outermost atom lies at a depth of 0.0 Å for Sn and 1.2 Å for O", "hse06_gap_eV": 0.24, "r2scan_rvv10_gap_without_spin_orbit_coupling_eV": -0.01, "spin_orbit_coupling_included": true, "bare_ionisation_energy_eV": 4.37, "bare_electron_affinity_eV": 4.13}, "film": {"formula": "HfSi2", "space_group": "Cmcm", "lattice_lengths_A": [3.649, 14.542, 3.638], "face": "(010)", "cells_in_the_ending": 1, "outer_planes_before_relaxing": "Hf, Si at 0.8 Å, Si at 2.3 Å", "on_the_relaxed_bare_face": "each element's outermost atom lies at a depth of 0.0 Å for Hf and 0.1 Å for Si", "note": "The lattice lengths are the unstrained crystal's, and the bare levels the strained film's.", "bare_work_function_eV": 3.71}, "fit": "1 cell of HfSi₂(010) on 1 of SnO(001), with [100] along [100], in 14.4 Å² and 32 atoms; the film is strained by +4.4% and +4.0% in the plane and −3.0% along its normal", "values": {"electron_barrier_eV": -0.28, "hole_barrier_eV": 0.52, "work_of_separation_J_per_m2": 1.61, "shortest_distance_across_A": 2.87, "interface_dipole_eV": -0.14}, "standard_errors": {"electron_barrier_eV": 0.28, "hole_barrier_eV": 0.28, "interface_dipole_eV": 0.28}, "definitions": {"electron_barrier_eV": "The substrate's conduction edge less the Fermi level.", "hole_barrier_eV": "The Fermi level less the substrate's valence edge.", "work_of_separation_J_per_m2": "The energy to part the interface into two relaxed slabs, with the film still strained.", "shortest_distance_across_A": "The shortest distance between an atom of the substrate and one of the film.", "interface_dipole_eV": "How far joining raises the film's levels against the substrate's, from where a common vacuum level puts them.", "standard_errors": "Rough allowances for tied endings, a field in a slab, charge in r²SCAN's bands or a semimetal's gap on the k-mesh. They aren't statistical, and leave out the method's own error."}, "search": ["the learned potential PET-MAD, with D3's dispersion, relaxed 30 placings of 3 pairs of endings, and has a work of separation of 1.52 J/m² for this one", "SnO ends, before relaxing and in one cell of its face, in Sn, O₂ at 1.2 Å, Sn at 2.3 Å", "HfSi₂ ends, before relaxing and in one cell of its face, in Hf, Si at 0.8 Å, Si at 2.3 Å"], "other_endings": ["in the same DFT with HfSi₂ ending in Si, Hf at 0.8 Å, Si₂ at 2.9 Å, which ranks 0.30 J/m² behind: electron barrier −0.33 eV, hole barrier 0.57 eV, dipole +0.45 eV and work of separation 1.23 J/m², with a bare work function of 4.26 eV for HfSi₂ and Hf–Sn nearest across (its joined cell's furthest atom, of Si, moved 0.22 Å; less sure, for charge in r²SCAN's own bands and a negative barrier)", "in the same DFT with HfSi₂ ending in Si₂, Hf at 2.1 Å, Si at 2.9 Å, which ranks 0.54 J/m² behind: electron barrier −0.27 eV, hole barrier 0.51 eV, dipole +1.50 eV and work of separation 1.07 J/m², with a bare work function of 5.37 eV for HfSi₂ and Si–Sn nearest across (its joined cell's furthest atom, of Si, moved 0.56 Å; less sure, for charge in r²SCAN's own bands and a negative barrier)"], "bonding": "shortest distance across 2.87 Å (Hf–Sn, the film's atom first); contacts within 1.17 times their covalent radii and 0.7 Å of both atoms' shortest: Hf–Sn 6.9 per nm² at 2.87 Å", "structure": {"cell_A": [[3.797, 0.0, 0.0], [0.0, 3.797, 0.0], [0.0, 0.0, 50.4]], "symbols": "Sn O O Sn Sn O O Sn Sn O O Sn Sn O O Sn Sn O O Sn Si Si Hf Si Si Hf Si Si Hf Si Si Hf", "substrate_atoms": 20, "positions_from_the_learned_potential_A": [[3.79, 1.9, 7.07], [3.79, 0.0, 8.23], [1.89, 1.9, 8.23], [1.89, 0.0, 9.38], [0.0, 1.9, 11.97], [0.0, 0.0, 13.12], [1.9, 1.9, 13.12], [1.9, 0.0, 14.28], [0.0, 1.9, 16.74], [0.0, 0.0, 17.89], [1.9, 1.9, 17.89], [1.9, 0.0, 19.05], [0.0, 1.9, 21.51], [0.0, 0.0, 22.66], [1.9, 1.9, 22.66], [1.9, 0.0, 23.82], [0.01, 1.89, 26.39], [0.01, 3.79, 27.58], [1.91, 1.89, 27.57], [1.9, 3.79, 28.68], [0.08, 0.05, 43.33], [1.98, 1.92, 43.33], [0.08, 1.94, 41.24], [1.98, 0.04, 40.67], [1.98, 1.93, 39.11], [0.08, 0.04, 38.4], [1.98, 0.04, 36.33], [0.08, 1.93, 36.35], [1.98, 1.93, 34.3], [0.08, 0.04, 33.54], [0.08, 1.93, 31.83], [1.98, 0.03, 31.58]], "relaxed_positions_A": [[3.79, 1.9, 7.07], [3.79, 0.0, 8.23], [1.89, 1.9, 8.23], [1.89, 0.0, 9.38], [0.0, 1.9, 11.97], [0.0, 0.0, 13.12], [1.9, 1.9, 13.12], [1.9, 0.0, 14.28], [0.0, 1.9, 16.74], [0.0, 0.0, 17.89], [1.9, 1.9, 17.89], [1.9, 0.0, 19.05], [0.0, 1.9, 21.51], [0.0, 0.0, 22.66], [1.9, 1.9, 22.66], [1.9, 0.0, 23.82], [0.02, 1.91, 26.36], [0.03, 3.8, 27.52], [1.92, 1.91, 27.52], [1.92, 3.81, 28.66], [0.05, 0.03, 43.33], [1.95, 1.91, 43.34], [0.05, 1.92, 41.24], [1.95, 0.02, 40.67], [1.95, 1.92, 39.11], [0.05, 0.02, 38.4], [1.95, 0.02, 36.33], [0.06, 1.92, 36.35], [1.95, 1.92, 34.27], [0.05, 0.02, 33.49], [0.05, 1.92, 31.68], [1.95, 0.02, 31.53]], "largest_force_eV_per_A": 0.043}, "notes_on_the_results": {"warnings": ["r²SCAN all but closes SnO's gap, so its edges are less sure.", "The Fermi level has reached r²SCAN's own conduction band, whose carriers hold it back, so the barriers are less sure. The edges are read just behind the relaxed atoms.", "A negative barrier's size isn't reliable, since the edges were corrected after the charge had settled, and the k-mesh misses the band's extremum. It means that there is little or no barrier, and that the other is about the gap."]}, "run_times": ["structure search with the learned potential PET-MAD and D3 (32 atoms): 92 s on 16 vCPUs (AMD EPYC).", "r²SCAN+rVV10 potentials and edges of a bulk crystal in our DFT code (4 atoms): 7 s on 16 vCPUs (Intel Xeon).", "HSE06 band edges of a bulk crystal in our DFT code (4 atoms): 8 s on 16 vCPUs (AMD EPYC).", "r²SCAN+rVV10 relaxation of a slab in our DFT code, 7 runs (12 to 32 atoms): 22 to 233 s each on 16 vCPUs (AMD EPYC, Intel Xeon).", "r²SCAN+rVV10 single point of a slab in our DFT code, 7 runs (12 to 32 atoms): 9 to 96 s each on 16 vCPUs (AMD EPYC, Intel Xeon)."]}